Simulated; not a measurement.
{"formula": "Cm2Rh3Cu", "space_group": "R-3m", "property": "magnetic ground state among collinear orders", "method": {"name": "r²SCAN", "program": "dft", "known_error": "On compounds of Ce, Yb and the actinides in our tests, it told rightly whether a magnet has a net moment or is an antiferromagnet in 29 of 41, and gave moments to 30 of 43 that have no magnetic order."}, "notes": ["The moments are spins alone, and a site's is that within a sphere whose radius is about 0.4 of its atom's shortest bond.", "The values with spin–orbit coupling rest on a further run, with no atom moved and the spins started along c. All the others leave it out.", "Nearly all the compounds of Cm from which the hull is built are copies of like elements' compounds, so a missing competing phase is likelier than usual.", "r²SCAN can choose the wrong magnetic order in a metal."], "caution": "Some of these results are doubtful; see the notes after them.", "values": {"magnetic_order": "antiferromagnetic", "kind_of_order_is_decided_in_this_method": false, "net_moment_μB_per_formula_unit": 0.0, "site_moments_μB": {"Cm": [6.78, -6.78], "Rh": [0.05, -0.05]}, "with_spin_orbit": {"sizes_of_spin_moments_μB": {"Cm": 6.6}}, "without_it_on_the_same_k_points": {"sizes_of_spin_moments_μB": {"Cm": 6.78}}, "list_of_orders": [{"order": "parallel spins", "energy_meV_per_magnetic_atom": 0}, {"order": "the ground state's order (spins opposed in none of the Cm–Cm pairs at 3.13 Å and all at 3.29 Å)", "energy_meV_per_magnetic_atom": 1.8}, {"order": "spins opposed in all of the Cm–Cm pairs at 3.13 Å and 2/3 at 3.29 Å", "energy_meV_per_magnetic_atom": 2.0}, {"order": "spins opposed in none of the Cm–Cm pairs at 3.13 Å and half at 3.29 Å", "energy_meV_per_magnetic_atom": 2.4}]}, "structure": {"cell": {"a": 5.446, "c": 12.294}, "sites": [["Cm", "6c", 0, 0, 0.3725], ["Rh", "9d", 0.5, 0, 0.5], ["Cu", "3a", 0, 0, 0]], "relaxed_in": "r²SCAN", "starting_structure": "a guess, made by putting other elements into another crystal's structure, with its cell estimated from like compounds, by learned potentials and a fit to DFT's volumes"}, "ground_state": {"method": "r²SCAN", "program": "dft", "energy_above_hull_meV_per_atom": 5}, "notes_on_the_results": {"notes": ["By their coarse meshes of k-points, the list's energies can be several meV off.", "The magnetic order is undecided, since the lowest states are too close to rank with confidence. One of them has a net moment of 14.3 μB per formula unit, and the values are for another. Spins are parallel out to 3.13 Å, and opposed in all of the Cm–Cm pairs at 3.29 Å. The spins form (001) layers 1.0 to 3.1 Å apart, two up and two down.", "This is the lowest state found from ten collinear starts. The list's distances and energies, per Cm, are from rougher runs with fewer k-points, on the structure relaxed from parallel spins. With the full k-points, and relaxed only where that promised a gain, this state lies 1.1 meV per Cm below parallel spins. Relaxing this order promised next to no gain, so its structure is the one to which the parallel start relaxed. The list leaves out further states, from +5.5 up."]}}